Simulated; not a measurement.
{"material": "Im-3m K(110) on Fddd Sc₂Se₃(001)", "family": "metals on semiconductors and insulators", "design": {"substrate": "Sc2Se3", "film": "K", "fit": 1}, "method": "One abrupt interface between two stoichiometric slabs in vacuum, at 0 K, with the film strained to the substrate. Indices are on the axes of each space group's standard setting. Each crystal was relaxed beforehand in r²SCAN+rVV10 in VASP. The learned potential PET-MAD ranked its faces and endings, and with D3 chose the arrangement, and but for magnetic metals and some other magnets set the film's thinning and inner displacements and each slab's far face, which DFT holds as they are. r²SCAN+rVV10 in our DFT code (PAW, 480 eV, dipole correction) relaxed up to 6 Å on each side of the interface, and the same atoms of each slab alone, for up to three pairs of endings. The values are those of the pair with the highest work of separation less the cost of its two cuts, which is the potential's less what the bare slabs gain in DFT. Band edges are those of the unstrained bulk crystals in HSE06, plus any spin–orbit shift from r²SCAN in VASP, lined up by the atoms' potentials in each slab's middle, and followed to the interface along any field there.", "check_against_measurements": {"summary": "The barriers were compared with published measurements on 249 pairs, whatever face was measured and with a pair's two barriers related by its measured gap, and were 0.45 eV off for electrons and 0.53 for holes (root mean square), with the largest misses on wide gaps. Their differences between two substrates under one metal beat predicting none, though for electrons only narrowly without the gaps of over 5 eV, but those between two metals on one substrate didn't: they were 0.44 eV off against 0.38, though 70% of those measured at 0.2 eV or more had the right sign. The works were compared with those of 62 pairs, mostly from liquid drops on ceramics or glass and then raised by 28% (the median by which the solid metals' calculated surface energies exceed their liquids' measured surface tensions), and were 0.76 J/m² too high on average, most of all on nitrides, SiC and diamond, and their differences were worse than predicting none (1.04 against 0.54 J/m²). The dipole is unchecked. Where two metals' barriers were calculated to differ by 0.65 eV or more, the measured difference was typically a third of that, so a ranking of metals is the calculation's, and may not hold in real contacts. The 25 electron barriers that were calculated at 0.6 eV or less, with 1.5 eV or more for holes, were 0.5 eV too low on average. About a fifth of the library was added after this comparison: most of its magnets, ordered alloys and semimetals, every crystal of over 24 atoms, and those with Pr, Nd or a noble gas. Eleven electron barriers with those metals, seven of them Cr's, were then 0.77 eV off, or 0.43 without Cr on BN, which was 2.2 eV too low. Three more were stopped unfinished.", "properties": {"electron barrier": {"bar": "missed, with an error in a change of substrate of 0.63 eV, against a bar of 0.40 and 1.31 for predicting no change", "least_change_taken_as_resolved": "0.65 eV"}, "hole barrier": {"bar": "missed, with an error in a change of substrate of 0.80 eV, against a bar of 0.40 and 1.71 for predicting no change", "least_change_taken_as_resolved": "0.8 eV"}}, "failed": {"a barrier's change between two metals on one substrate": "an error of 0.44 eV, against a bar of 0.40 and 0.38 for predicting no change", "work of separation": "an error in a change of 1.04 J/m², against a bar of 0.45 and 0.54 for predicting no change"}}, "known_limit": "Against measurements of liquid metals on crystals with a gap, this method's works of separation did worse than predicting no change. They are those of ideal, clean faces, and can be many times the measured ones, above all on diamond, SiC and nitrides. Our DFT code often warns that a k-mesh, which is shifted off Γ, lacks the crystal's symmetry. For 107 bulk crystals with that warning, the HSE06 gaps were within 0.1 eV of VASP's. Its effect on the slabs is untested.", "warnings": ["Nothing tests how far the two crystals would react in time, or whether this interface could be grown. Other faces, endings or oxygen contents can give very different values."], "caution": "Some of these results are doubtful; see the notes after them.", "substrate": {"formula": "Sc2Se3", "space_group": "Fddd", "lattice_lengths_A": [7.689, 10.84, 23.003], "face": "(001)", "cells_in_the_ending": 1, "outer_planes_before_relaxing": "ScSe₂, Sc₂Se₂ at 1.9 Å", "on_the_relaxed_bare_face": "each element's outermost atom lies at a depth of 0.0 Å for Se and 0.4 Å for Sc", "hse06_gap_eV": 1.25, "r2scan_rvv10_gap_without_spin_orbit_coupling_eV": 0.9, "spin_orbit_coupling_included": true, "bare_ionisation_energy_eV": 5.46, "bare_electron_affinity_eV": 4.21}, "film": {"formula": "K", "space_group": "Im-3m", "lattice_lengths_A": [5.304, 5.304, 5.304], "face": "(110)", "cells_in_the_ending": 1, "outer_planes_before_relaxing": "K, K at 3.8 Å", "note": "The lattice lengths are the unstrained crystal's, and the bare levels the strained film's.", "bare_work_function_eV": 2.39}, "fit": "4 cells of K(110) on 2 of Sc₂Se₃(001), with [1-10] along [100], in 83.3 Å² and 96 atoms; the film is strained by +2.5% and +2.2% in the plane and −1.2% along its normal", "values": {"electron_barrier_eV": 0.17, "hole_barrier_eV": 1.08, "work_of_separation_J_per_m2": 0.79, "shortest_distance_across_A": 3.17, "interface_dipole_eV": -1.99}, "standard_errors": {"electron_barrier_eV": 0.2, "hole_barrier_eV": 0.2, "interface_dipole_eV": 0.2}, "definitions": {"electron_barrier_eV": "The substrate's conduction edge less the Fermi level.", "hole_barrier_eV": "The Fermi level less the substrate's valence edge.", "work_of_separation_J_per_m2": "The energy to part the interface into two relaxed slabs, with the film still strained.", "shortest_distance_across_A": "The shortest distance between an atom of the substrate and one of the film.", "interface_dipole_eV": "How far joining raises the film's levels against the substrate's, from where a common vacuum level puts them.", "standard_errors": "Rough allowances for tied endings, a field in a slab, charge in r²SCAN's bands or a semimetal's gap on the k-mesh. They aren't statistical, and leave out the method's own error."}, "search": ["the learned potential PET-MAD, with D3's dispersion, relaxed 32 placings, and has a work of separation of 0.80 J/m² for this one", "Sc₂Se₃ ends, before relaxing and in one cell of its face, in ScSe₂, Sc₂Se₂ at 1.9 Å"], "other_endings": [], "bonding": "shortest distance across 3.17 Å (K–Se, the film's atom first); contacts within 1.17 times their covalent radii and 0.7 Å of both atoms' shortest: K–Se 12.0 per nm² at 3.17–3.29 Å, K–Sc 2.4 per nm² at 3.55–3.56 Å", "structure": {"cell_A": [[-4.448, 6.271, 0.0], [-8.842, -6.271, 0.0], [0.0, 0.0, 48.0]], "symbols": "Sc Se Se Sc Se Se Sc Se Se Sc Sc Se Se Sc Se Se Sc Se Se Sc Sc Se Se Sc Se Se Sc Se Se Sc Sc Se Se Sc Se Se Sc Se Se Sc Sc Se Se Sc Se Se Sc Se Se Sc Sc Se Se Sc Se Se Sc Se Se Sc Sc Se Se Sc Se Se Sc Se Se Sc Sc Se Se Sc Se Se Sc Se Se Sc K K K K K K K K K K K K K K K K", "substrate_atoms": 80, "positions_from_the_learned_potential_A": [[-11.07, -3.13, 7.26], [-8.99, -1.66, 6.88], [-4.3, 1.65, 6.88], [-7.75, -3.13, 8.74], [-1.09, 1.52, 8.89], [-12.2, -1.52, 8.89], [-9.97, 0.01, 8.75], [-4.42, 1.61, 10.7], [-8.87, -1.61, 10.7], [-2.23, 3.14, 10.79], [-5.55, 3.14, 12.65], [-3.33, 4.67, 12.67], [-9.96, -4.67, 12.67], [-0.0, 0.0, 14.53], [-8.84, -1.58, 14.56], [-4.45, 1.58, 14.56], [-2.22, 3.14, 14.59], [-9.92, -4.72, 16.45], [-3.37, 4.72, 16.45], [-5.55, 3.14, 16.47], [-6.64, -0.0, 18.4], [-4.47, 1.58, 18.42], [-8.82, -1.58, 18.42], [-3.32, 0.0, 20.28], [-3.35, 4.72, 20.31], [-1.1, 1.55, 20.31], [-5.55, 3.14, 20.34], [-8.86, -1.53, 22.2], [-4.43, 1.53, 22.2], [-6.64, -0.0, 22.22], [-3.31, -0.01, 24.03], [-1.12, 1.55, 24.2], [-12.17, -1.54, 24.21], [-11.06, -3.13, 26.04], [-4.45, 1.61, 26.01], [-8.84, -1.61, 26.01], [-8.84, -6.26, 26.07], [-12.0, -1.48, 28.07], [-1.28, 1.49, 28.07], [-3.26, -0.09, 27.53], [-4.42, -3.13, 7.26], [-2.35, -1.66, 6.88], [-10.95, 1.65, 6.88], [-5.55, 3.14, 8.74], [-7.74, 1.52, 8.89], [-5.56, -1.52, 8.89], [-3.32, 0.01, 8.75], [-6.62, -4.67, 10.7], [-6.67, 4.67, 10.7], [-4.42, -3.14, 10.79], [-7.74, -3.14, 12.65], [-5.53, -1.6, 12.67], [-7.76, 1.6, 12.67], [-6.65, 0.0, 14.53], [-6.65, 4.69, 14.56], [-6.64, -4.69, 14.56], [-8.87, 3.14, 14.59], [-7.72, 1.55, 16.45], [-5.57, -1.55, 16.45], [-7.74, -3.14, 16.47], [0.0, 0.0, 18.4], [-6.66, -4.69, 18.42], [-6.63, 4.69, 18.42], [-9.97, 0.0, 20.28], [-5.54, -1.55, 20.31], [-7.75, 1.55, 20.31], [-7.74, -3.14, 20.34], [-2.21, -1.53, 22.2], [-11.08, 1.53, 22.2], [-0.0, -0.0, 22.22], [-9.97, 0.01, 24.03], [-7.76, 1.55, 24.2], [-5.52, -1.55, 24.2], [-4.42, -3.13, 26.04], [-6.72, -4.56, 25.95], [-6.57, 4.57, 25.96], [-6.65, 0.0, 26.06], [-5.39, -1.45, 28.07], [-7.9, 1.44, 28.06], [-10.04, 0.1, 27.51], [-11.03, 1.46, 41.12], [-8.82, 3.03, 37.42], [-6.69, -4.66, 34.01], [-8.93, 3.07, 30.6], [-2.18, 3.03, 41.12], [-8.81, -1.68, 37.42], [-2.25, 3.13, 33.39], [-8.27, -2.4, 29.23], [-6.61, 4.59, 41.12], [-4.4, 6.16, 37.42], [-6.65, 4.67, 33.94], [-13.24, 0.02, 30.59], [-6.6, -0.11, 41.12], [-4.39, 1.46, 37.42], [-6.65, -0.0, 33.41], [-5.08, 2.49, 29.19]], "relaxed_positions_A": [[-11.07, -3.13, 7.26], [-8.99, -1.66, 6.88], [-4.3, 1.65, 6.88], [-7.75, -3.13, 8.74], [-1.09, 1.52, 8.89], [-12.2, -1.52, 8.89], [-9.97, 0.01, 8.75], [-4.42, 1.61, 10.7], [-8.87, -1.61, 10.7], [-2.23, 3.14, 10.79], [-5.55, 3.14, 12.65], [-3.33, 4.67, 12.67], [-9.96, -4.67, 12.67], [0.0, 0.0, 14.53], [-8.84, -1.58, 14.56], [-4.45, 1.58, 14.56], [-2.22, 3.14, 14.59], [-9.92, -4.72, 16.45], [-3.37, 4.72, 16.45], [-5.55, 3.14, 16.47], [-6.64, 0.0, 18.4], [-4.47, 1.58, 18.42], [-8.82, -1.58, 18.42], [-3.32, 0.0, 20.28], [-3.35, 4.72, 20.31], [-1.1, 1.55, 20.31], [-5.55, 3.14, 20.34], [-8.86, -1.53, 22.2], [-4.43, 1.53, 22.2], [-6.64, 0.0, 22.22], [-3.32, -0.01, 24.04], [-1.11, 1.55, 24.18], [-12.18, -1.55, 24.19], [-11.07, -3.14, 26.02], [-4.44, 1.59, 26.02], [-8.85, -1.59, 26.02], [-8.85, -6.27, 26.06], [-12.0, -1.48, 28.07], [-1.29, 1.48, 28.06], [-3.25, -0.11, 27.55], [-4.42, -3.13, 7.26], [-2.35, -1.66, 6.88], [-10.95, 1.65, 6.88], [-5.55, 3.14, 8.74], [-7.74, 1.52, 8.89], [-5.56, -1.52, 8.89], [-3.32, 0.01, 8.75], [-6.62, -4.67, 10.7], [-6.67, 4.67, 10.7], [-4.42, -3.14, 10.79], [-7.74, -3.14, 12.65], [-5.53, -1.6, 12.67], [-7.76, 1.6, 12.67], [-6.65, 0.0, 14.53], [-6.65, 4.69, 14.56], [-6.64, -4.69, 14.56], [-8.87, 3.14, 14.59], [-7.72, 1.55, 16.45], [-5.57, -1.55, 16.45], [-7.74, -3.14, 16.47], [0.0, 0.0, 18.4], [-6.66, -4.69, 18.42], [-6.63, 4.69, 18.42], [-9.97, 0.0, 20.28], [-5.54, -1.55, 20.31], [-7.75, 1.55, 20.31], [-7.74, -3.14, 20.34], [-2.21, -1.53, 22.2], [-11.08, 1.53, 22.2], [0.0, 0.0, 22.22], [-9.97, 0.01, 24.04], [-7.75, 1.55, 24.18], [-5.54, -1.55, 24.18], [-4.42, -3.13, 26.02], [-6.72, -4.56, 25.96], [-6.57, 4.57, 25.97], [-6.65, -0.0, 26.06], [-5.39, -1.45, 28.06], [-7.91, 1.45, 28.06], [-10.05, 0.11, 27.54], [-11.05, 1.49, 41.21], [-8.84, 3.05, 37.51], [-6.67, -4.68, 34.01], [-8.89, 3.13, 30.58], [-2.19, 3.05, 41.21], [-8.83, -1.65, 37.51], [-2.24, 3.13, 33.41], [-8.21, -2.48, 29.12], [-6.63, 4.62, 41.21], [-4.42, 6.19, 37.51], [-6.65, 4.67, 33.99], [-13.3, 0.01, 30.57], [-6.62, -0.08, 41.21], [-4.41, 1.49, 37.51], [-6.67, -0.02, 33.41], [-5.1, 2.51, 29.1]], "largest_force_eV_per_A": 0.046}, "notes_on_the_results": {"warnings": ["The Fermi level has reached r²SCAN's own conduction band, whose carriers hold it back, so the barriers are less sure. The edges are read just behind the relaxed atoms.", "The joined cell has rearranged, moving an atom of K in K by 1.6 Å, and another search could end elsewhere.", "In the joined cell, through much of the slab of K, some distances between neighbours have changed by about 0.3 Å beyond any strain, so it may no longer have the structure that is named."]}, "run_times": ["structure search with the learned potential PET-MAD and D3 (96 atoms): 125 s on 16 vCPUs (AMD EPYC).", "r²SCAN+rVV10 potentials and edges of a bulk crystal in our DFT code (20 atoms): 9 s on 16 vCPUs (AMD EPYC).", "HSE06 band edges of a bulk crystal in our DFT code (20 atoms): 35 s on 60 vCPUs (AMD EPYC).", "r²SCAN+rVV10 relaxation of a slab in our DFT code, 2 runs (16 to 96 atoms): 26 to 522 s each on 16 vCPUs (AMD EPYC).", "r²SCAN+rVV10 single point of a slab in our DFT code, 2 runs (16 to 96 atoms): 36 to 2,042 s each on 16 vCPUs (AMD EPYC, Intel Xeon).", "r²SCAN+rVV10 relaxation of a slab in our DFT code (80 atoms): 58 s on 16 vCPUs (AMD EPYC).", "r²SCAN+rVV10 single point of a slab in our DFT code (80 atoms): 134 s on 16 vCPUs (AMD EPYC)."]}